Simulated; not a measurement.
{"series": "Pairs of Zr on a site of Al with a defect on a site of Al in wurtzite AlN, at the charge 0", "what_changes": "the partner", "about": "These values are gathered from the members' own records, and the series may have further members that aren't given here. A pair of members is compared in the methods that have both. The methods disagree on it if two put it in opposite orders, each by more than any stated margin, and it's otherwise too close to tell if one is within that margin. Signs are counted likewise. A percentage is null where the mean size is within the margin. Agreement between methods doesn't show that they're right.", "quantities": [{"quantity": "the relaxation volume, in Å³", "methods_and_checks": ["Plane-wave PAW DFT, from supercells' stresses, with each method on its own lattice. Against measurements, and as a share of their mean size, HSE06 missed the volumes of 12 dopants in Si, Ge, GaAs and diamond by 20% on average, the pressure shifts of 16 levels in Si, Ge, GaAs and InP by 19%, and the traceless dipoles of 6 defects in Si and diamond by 26%, with every clear sign right. Most of those levels' shifts are largely the band's own. No other host was checked, and so no oxide or nitride."], "members": [{"member": "B on a site of Al", "HSE06": -1.2, "DD-r²SCAN": -0.7, "r²SCAN": -0.7}, {"member": "Be on a site of Al", "HSE06": 3.4, "DD-r²SCAN": 3.7, "r²SCAN": 3.7}, {"member": "Ca on a site of Al", "HSE06": 20.4, "DD-r²SCAN": 20.5, "r²SCAN": 20.6}, {"member": "Ge on a site of Al", "HSE06": 14.9, "DD-r²SCAN": 14.9, "r²SCAN": 15.3}, {"member": "Hf on a site of Al", "HSE06": 17.5, "DD-r²SCAN": 17.8, "r²SCAN": 17.8}, {"member": "Mg on a site of Al", "HSE06": 12.5, "DD-r²SCAN": 12.6, "r²SCAN": 12.8, "HSEsol": 12.1}, {"member": "Sc on a site of Al", "HSE06": 17.1, "DD-r²SCAN": 17.3, "r²SCAN": 17.4}, {"member": "Si on a site of Al", "HSE06": 6.9, "DD-r²SCAN": 7.3, "r²SCAN": 7.3}, {"member": "Ti on a site of Al", "HSE06": 12.7, "DD-r²SCAN": 13.6, "r²SCAN": 13.0}, {"member": "Y on a site of Al", "HSE06": 21.5, "DD-r²SCAN": 21.9, "r²SCAN": 22.1}, {"member": "Zn on a site of Al", "HSE06": 12.0, "DD-r²SCAN": 12.0, "r²SCAN": 11.9}, {"member": "Zr on a site of Al", "HSE06": 17.8, "DD-r²SCAN": 18.3, "r²SCAN": 18.5}, {"member": "a vacancy of Al", "HSE06": 10.3, "DD-r²SCAN": 10.3, "r²SCAN": 10.2}], "agreement": {"margin": 0.7, "all methods": {"on_each_member's_sign": {"agree": 12, "disagree": 0, "too_close_to_tell": 1}, "on_each_pair's_order": {"agree": 72, "disagree": 0, "too_close_to_tell": 6}}, "DD-r²SCAN against HSE06": {"on_each_member's_sign": {"agree": 12, "disagree": 0, "too_close_to_tell": 1}, "on_each_pair's_order": {"agree": 72, "disagree": 0, "too_close_to_tell": 6}, "mean_difference": 0.285, "mean_absolute_difference_as_percent_of_the_mean_size": 2.2, "mean_absolute_difference_in_changes_between_members_as_percent_of_their_mean_size": 3.8}, "r²SCAN against HSE06": {"on_each_member's_sign": {"agree": 12, "disagree": 0, "too_close_to_tell": 1}, "on_each_pair's_order": {"agree": 72, "disagree": 0, "too_close_to_tell": 6}, "mean_difference": 0.315, "mean_absolute_difference_as_percent_of_the_mean_size": 2.7, "mean_absolute_difference_in_changes_between_members_as_percent_of_their_mean_size": 3.3}}}]}